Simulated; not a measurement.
{"formula": "Cs2NaCmAt6", "space_group": "Fm-3m", "property": "Bader charges", "method": {"name": "r²SCAN+rVV10, with Bader's analysis of the density", "program": "our DFT code", "known_error": "In our tests on over 100 crystals, our DFT code's and VASP's mean charges of an element differed by 0.01 e in the median, and by about 0.3 e at most, in perchlorates, where our DFT code's match a calculation with all the electrons."}, "notes": ["A Bader charge is not an oxidation state: in a salt it's usually smaller, and in an alloy it also counts how the atoms share the space.", "Our own script averages the atoms' charges, and gives any maximum of the density on a bond between two like atoms of a non-metal or metalloid to those atoms.", "The values leave out spin–orbit coupling.", "The remaining notes are on the crystal's structure and ground state.", "Nearly all the compounds of At and Cm from which the hull is built are copies of like elements' compounds, so a missing competing phase is likelier than usual.", "Spin–orbit coupling, left out unless a result names it, is strong in At. In our r²SCAN tests it raised four astatides' formation energies by 0.2 eV per At atom, lowered KAtF₄'s by as much, and narrowed the astatides' gaps by up to 0.9 eV.", "The gap in r²SCAN+rVV10 is typically 20 to 30% too narrow, by our tests.", "With spin–orbit coupling a gap in r²SCAN+rVV10 is usually too narrow, so it needn't be nearer the real one than the gap without.", "r²SCAN+rVV10 can choose the wrong magnetic order, or give one to a crystal that really has none."], "caution": "The crystal's structure or ground state is in some doubt; see the notes after the results.", "structure": {"cell": {"a": 12.525}, "sites": [["Cs", "8c", 0.25, 0.25, 0.25], ["Na", "4a", 0, 0, 0], ["Cm", "4b", 0.5, 0.5, 0.5], ["At", "24e", 0.2501, 0, 0]], "relaxed_in": "r²SCAN+rVV10", "starting_structure": "a guess, made by putting other elements into another crystal's structure, with its cell estimated from like compounds, by learned potentials and a fit to DFT's volumes"}, "values": {"mean_charges_e": {"Cs": 0.86, "Na": 0.85, "Cm": 1.69, "At": -0.71}, "mean_basin_volumes_Å3": {"Cs": 46.5, "Na": 9.5, "Cm": 21.9, "At": 60.5}}, "ground_state": {"method": "r²SCAN+rVV10", "program": "our DFT code", "energy_above_hull_meV_per_atom": 26, "magnetic_order": "antiferromagnetic", "kind_of_order_is_decided_in_this_method": false}, "notes_on_the_results": {"notes": ["The remaining notes are on the crystal's structure and ground state.", "The magnetic order is undecided, since the lowest states are too close to rank with confidence. The spins lie 8.9 Å or more apart and hardly couple, so they would be paramagnetic at all but the lowest temperatures.", "The ground state's band edges weren't searched for again with spin–orbit coupling, so its gap with that may be too wide."]}, "run_times": {"this_property": ["Our DFT code, r²SCAN+rVV10 single point with Bader charges (20 atoms, 54 k-points, spin-polarised): 1.7 min on 16 vCPUs (Intel Xeon)."]}}